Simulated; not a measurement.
{"material": "Fd-3m LaNi₂(110) on Pnma GdGaO₃(100)", "family": "metals on semiconductors and insulators", "design": {"substrate": "GdGaO3", "film": "LaNi2", "fit": 1}, "method": "One abrupt interface between two stoichiometric slabs in vacuum, at 0 K, with the film strained to the substrate. Indices are on the axes of each space group's standard setting. Each crystal was relaxed beforehand in r²SCAN+rVV10 in VASP. The learned potential PET-MAD ranked its faces and endings, and with D3 chose the arrangement, and but for magnetic metals and some other magnets set the film's thinning and inner displacements and each slab's far face, which DFT holds as they are. r²SCAN+rVV10 in our DFT code (PAW, 480 eV, dipole correction) relaxed up to 6 Å on each side of the interface, and the same atoms of each slab alone, for up to three pairs of endings. The values are those of the pair with the highest work of separation less the cost of its two cuts, which is the potential's less what the bare slabs gain in DFT. Band edges are those of the unstrained bulk crystals in HSE06, plus any spin–orbit shift from r²SCAN in VASP, lined up by the atoms' potentials in each slab's middle, and followed to the interface along any field there.", "check_against_measurements": {"summary": "The barriers were compared with published measurements on 249 pairs, whatever face was measured and with a pair's two barriers related by its measured gap, and were 0.45 eV off for electrons and 0.53 for holes (root mean square), with the largest misses on wide gaps. Their differences between two substrates under one metal beat predicting none, though for electrons only narrowly without the gaps of over 5 eV, but those between two metals on one substrate didn't: they were 0.44 eV off against 0.38, though 70% of those measured at 0.2 eV or more had the right sign. The works were compared with those of 62 pairs, mostly from liquid drops on ceramics or glass and then raised by 28% (the median by which the solid metals' calculated surface energies exceed their liquids' measured surface tensions), and were 0.76 J/m² too high on average, most of all on nitrides, SiC and diamond, and their differences were worse than predicting none (1.04 against 0.54 J/m²). The dipole is unchecked. Where two metals' barriers were calculated to differ by 0.65 eV or more, the measured difference was typically a third of that, so a ranking of metals is the calculation's, and may not hold in real contacts. The 25 electron barriers that were calculated at 0.6 eV or less, with 1.5 eV or more for holes, were 0.5 eV too low on average. About a fifth of the library was added after this comparison: most of its magnets, ordered alloys and semimetals, every crystal of over 24 atoms, and those with Pr, Nd or a noble gas. Eleven electron barriers with those metals, seven of them Cr's, were then 0.77 eV off, or 0.43 without Cr on BN, which was 2.2 eV too low. Three more were stopped unfinished.", "properties": {"electron barrier": {"bar": "missed, with an error in a change of substrate of 0.63 eV, against a bar of 0.40 and 1.31 for predicting no change", "least_change_taken_as_resolved": "0.65 eV"}, "hole barrier": {"bar": "missed, with an error in a change of substrate of 0.80 eV, against a bar of 0.40 and 1.71 for predicting no change", "least_change_taken_as_resolved": "0.8 eV"}}, "failed": {"a barrier's change between two metals on one substrate": "an error of 0.44 eV, against a bar of 0.40 and 0.38 for predicting no change", "work of separation": "an error in a change of 1.04 J/m², against a bar of 0.45 and 0.54 for predicting no change"}}, "known_limit": "Against measurements of liquid metals on crystals with a gap, this method's works of separation did worse than predicting no change. They are those of ideal, clean faces, and can be many times the measured ones, above all on diamond, SiC and nitrides. Where our DFT code holds a lanthanide's 4f shell in the core, it uses pslibrary's PAW files with an added f projector. That projector was set by agreement with VASP, so a repeat in VASP isn't wholly independent.", "warnings": ["The 4f electrons of Gd are held in the core, as for a trivalent atom, by pslibrary's PAW files with an added f projector that was set by agreement with VASP.", "Nothing tests how far the two crystals would react in time, or whether this interface could be grown. Other faces, endings or oxygen contents can give very different values."], "caution": "Some of these results are doubtful; see the notes after them.", "substrate": {"formula": "GdGaO3", "space_group": "Pnma", "lattice_lengths_A": [5.528, 7.578, 5.285], "face": "(100)", "cells_in_the_ending": 1, "outer_planes_before_relaxing": "O₂, GdO at 0.8 Å, Ga₂O at 1.2 Å, Gd at 1.5 Å", "on_the_relaxed_bare_face": "each element's outermost atom lies at a depth of 0.0 Å for O, 0.6 Å for Gd and 1.0 Å for Ga", "hse06_gap_eV": 5.82, "r2scan_rvv10_gap_without_spin_orbit_coupling_eV": 4.77, "spin_orbit_coupling_included": true, "bare_ionisation_energy_eV": 7.8, "bare_electron_affinity_eV": 1.98}, "film": {"formula": "LaNi2", "space_group": "Fd-3m", "lattice_lengths_A": [7.277, 7.277, 7.277], "face": "(110)", "cells_in_the_ending": 1, "outer_planes_before_relaxing": "Ni₂, La₂Ni₂ at 1.3 Å, Ni₂ at 2.6 Å", "on_the_relaxed_bare_face": "each element's outermost atom lies at a depth of 0.0 Å for La and 1.2 Å for Ni", "note": "The lattice lengths are the unstrained crystal's, and the bare levels the strained film's.", "bare_work_function_eV": 2.39}, "fit": "1 cell of LaNi₂(110) on 1 of GdGaO₃(100), with [1-10] along [001], in 40.1 Å² and 100 atoms; the film is strained by +4.1% and +2.7% in the plane and −3.5% along its normal", "values": {"electron_barrier_eV": 2.03, "hole_barrier_eV": 3.79, "work_of_separation_J_per_m2": 2.33, "shortest_distance_across_A": 1.93, "interface_dipole_eV": -1.62}, "standard_errors": {}, "definitions": {"electron_barrier_eV": "The substrate's conduction edge less the Fermi level.", "hole_barrier_eV": "The Fermi level less the substrate's valence edge.", "work_of_separation_J_per_m2": "The energy to part the interface into two relaxed slabs, with the film still strained.", "shortest_distance_across_A": "The shortest distance between an atom of the substrate and one of the film.", "interface_dipole_eV": "How far joining raises the film's levels against the substrate's, from where a common vacuum level puts them."}, "search": ["the learned potential PET-MAD, with D3's dispersion, relaxed 32 placings of 2 pairs of endings, and has a work of separation of 2.60 J/m² for this one", "GdGaO₃ ends, before relaxing and in one cell of its face, in O₂, GdO at 0.8 Å, Ga₂O at 1.2 Å, Gd at 1.5 Å", "LaNi₂ ends, before relaxing and in one cell of its face, in Ni₂, La₂Ni₂ at 1.3 Å, Ni₂ at 2.6 Å", "the potential has no spin, and was given Y in place of Gd"], "other_endings": ["in the same DFT with LaNi₂ ending in La₂Ni₂, Ni₂ at 1.3 Å, La₂Ni₂ at 2.6 Å, which ranks 0.29 J/m² behind: electron barrier 2.22 eV, hole barrier 3.61 eV, dipole −1.41 eV and work of separation 2.24 J/m², with a bare work function of 2.78 eV for LaNi₂ and La–O nearest across (its joined cell's furthest atom, of Ga, moved 2.08 Å; less sure, for a rearranged joined cell and the start of a reaction or of mixing)"], "bonding": "shortest distance across 1.93 Å (Ni–O, the film's atom first); contacts within 1.17 times their covalent radii and 0.7 Å of both atoms' shortest: Ni–O 5.0 per nm² at 1.93–2.01 Å, La–O 12.5 per nm² at 2.27–2.66 Å, Ni–Ga 7.5 per nm² at 2.30–2.32 Å", "structure": {"cell_A": [[5.285, 0.0, 0.0], [0.0, 7.578, 0.0], [0.0, 0.0, 44.8]], "symbols": "O O Gd O Ga Ga O Gd O O O O Gd O Ga Ga O Gd O O O O Gd O Ga Ga O Gd O O O O Gd O Ga Ga O Gd O O O O Gd O Ga Ga O Gd O O O O Gd O Ga Ga O Gd O O O O Gd O Ga Ga O Gd O O La La Ni Ni Ni Ni La La Ni Ni Ni Ni La La Ni Ni Ni Ni La La Ni Ni Ni Ni La La Ni Ni Ni Ni", "substrate_atoms": 70, "positions_from_the_learned_potential_A": [[3.55, 3.64, 6.95], [3.55, 0.15, 6.95], [2.8, 5.69, 7.58], [0.56, 1.9, 7.56], [5.17, 0.13, 7.92], [5.17, 3.66, 7.91], [4.97, 5.68, 7.91], [2.69, 1.9, 8.04], [1.57, 4.18, 8.88], [1.57, 7.18, 8.88], [4.28, 3.39, 9.58], [4.28, 0.39, 9.58], [0.15, 5.68, 10.2], [2.08, 1.9, 10.35], [2.63, 0.02, 10.55], [2.63, 3.77, 10.55], [3.18, 5.68, 10.68], [5.2, 1.89, 10.96], [1.07, 4.2, 11.68], [1.07, 7.16, 11.69], [3.69, 3.4, 12.22], [3.69, 0.39, 12.22], [2.55, 5.68, 12.98], [0.53, 1.89, 13.16], [0.0, 0.0, 13.33], [0.0, 3.79, 13.33], [4.76, 5.68, 13.49], [2.73, 1.89, 13.67], [1.6, 4.18, 14.43], [1.6, 7.19, 14.43], [4.24, 3.4, 14.99], [4.24, 0.39, 14.99], [0.09, 5.68, 15.74], [2.12, 1.89, 15.93], [2.64, 0.0, 16.09], [2.64, 3.79, 16.09], [3.17, 5.68, 16.26], [5.2, 1.89, 16.44], [1.05, 4.18, 17.2], [1.05, 7.19, 17.2], [3.69, 3.4, 17.75], [3.69, 0.39, 17.75], [2.55, 5.68, 18.51], [0.53, 1.89, 18.69], [0.0, 0.0, 18.86], [0.0, 3.79, 18.86], [4.76, 5.68, 19.02], [2.73, 1.89, 19.2], [1.6, 4.18, 19.96], [1.6, 7.19, 19.96], [4.2, 3.42, 20.48], [4.25, 0.49, 20.54], [0.11, 5.63, 21.25], [2.07, 1.83, 21.58], [2.67, 7.56, 21.6], [2.62, 3.86, 21.56], [3.22, 5.74, 21.8], [5.14, 2.09, 22.0], [1.06, 4.12, 22.62], [0.99, 6.95, 22.85], [3.65, 3.54, 23.17], [3.59, 0.35, 23.35], [2.53, 5.55, 24.02], [0.33, 1.71, 24.22], [5.22, 7.41, 24.34], [5.16, 2.64, 25.83], [4.26, 6.19, 25.42], [2.49, 2.12, 24.23], [1.68, 3.97, 25.46], [1.51, 7.06, 25.62], [0.5, 5.02, 37.83], [3.15, 7.52, 37.85], [4.46, 2.47, 37.34], [1.82, 2.46, 37.34], [3.14, 4.46, 36.52], [0.5, 0.47, 36.53], [3.15, 1.53, 35.1], [0.51, 3.41, 35.1], [1.82, 6.26, 35.4], [4.46, 6.26, 35.39], [0.5, 0.51, 34.01], [3.14, 4.43, 34.01], [0.5, 5.34, 32.76], [3.14, 7.17, 32.76], [4.46, 2.48, 32.76], [1.82, 2.46, 32.76], [3.14, 4.39, 31.53], [0.48, 0.55, 31.6], [3.13, 1.47, 30.33], [0.49, 3.57, 30.25], [1.84, 6.24, 30.18], [4.44, 6.24, 30.14], [0.49, 0.49, 29.23], [3.17, 4.41, 29.01], [0.55, 5.22, 27.14], [3.3, 7.42, 27.33], [4.57, 2.37, 28.07], [1.81, 2.41, 28.18], [3.15, 3.52, 26.64], [0.73, 0.68, 26.94]], "relaxed_positions_A": [[3.55, 3.64, 6.95], [3.55, 0.15, 6.95], [2.8, 5.69, 7.58], [0.56, 1.9, 7.56], [5.17, 0.13, 7.92], [5.17, 3.66, 7.91], [4.97, 5.68, 7.91], [2.69, 1.9, 8.04], [1.57, 4.18, 8.88], [1.57, 7.18, 8.88], [4.28, 3.39, 9.58], [4.28, 0.39, 9.58], [0.15, 5.68, 10.2], [2.08, 1.9, 10.35], [2.63, 0.02, 10.55], [2.63, 3.77, 10.55], [3.18, 5.68, 10.68], [5.2, 1.89, 10.96], [1.07, 4.2, 11.68], [1.07, 7.16, 11.69], [3.69, 3.4, 12.22], [3.69, 0.39, 12.22], [2.55, 5.68, 12.98], [0.53, 1.89, 13.16], [0.0, 0.0, 13.33], [0.0, 3.79, 13.33], [4.76, 5.68, 13.49], [2.73, 1.89, 13.67], [1.6, 4.18, 14.43], [1.6, 7.19, 14.43], [4.24, 3.4, 14.99], [4.24, 0.39, 14.99], [0.09, 5.68, 15.74], [2.12, 1.89, 15.93], [2.64, 0.0, 16.09], [2.64, 3.79, 16.09], [3.17, 5.68, 16.26], [5.2, 1.89, 16.44], [1.05, 4.18, 17.2], [1.05, 7.19, 17.2], [3.69, 3.4, 17.75], [3.69, 0.39, 17.75], [2.55, 5.68, 18.51], [0.53, 1.89, 18.69], [0.0, 0.0, 18.86], [0.0, 3.79, 18.86], [4.76, 5.68, 19.02], [2.73, 1.89, 19.2], [1.6, 4.18, 19.96], [1.6, 7.19, 19.96], [4.21, 3.42, 20.47], [4.25, 0.47, 20.52], [0.12, 5.63, 21.28], [2.1, 1.85, 21.59], [2.68, 7.58, 21.61], [2.63, 3.86, 21.57], [3.19, 5.75, 21.74], [5.14, 2.06, 22.04], [1.1, 4.11, 22.67], [1.02, 7.03, 22.85], [3.69, 3.56, 23.16], [3.64, 0.36, 23.34], [2.61, 5.62, 24.01], [0.3, 1.76, 24.3], [5.28, 7.46, 24.39], [4.93, 2.32, 26.01], [4.36, 6.17, 25.39], [2.47, 2.18, 24.28], [1.97, 4.07, 25.55], [1.59, 7.13, 25.65], [0.58, 4.87, 38.05], [3.22, 7.37, 38.07], [4.54, 2.32, 37.56], [1.9, 2.31, 37.56], [3.22, 4.31, 36.74], [0.58, 0.32, 36.74], [3.23, 1.38, 35.32], [0.58, 3.26, 35.32], [1.9, 6.11, 35.61], [4.54, 6.11, 35.61], [0.58, 0.36, 34.23], [3.22, 4.28, 34.22], [0.57, 5.19, 32.97], [3.21, 7.02, 32.97], [4.53, 2.33, 32.97], [1.9, 2.31, 32.97], [3.2, 4.23, 31.74], [0.57, 0.42, 31.8], [3.2, 1.34, 30.52], [0.56, 3.48, 30.35], [1.92, 6.13, 30.43], [4.51, 6.14, 30.43], [0.55, 0.32, 29.41], [3.25, 4.36, 29.24], [0.6, 5.09, 27.05], [3.31, 7.22, 27.42], [4.62, 2.27, 28.29], [1.92, 2.29, 28.36], [3.25, 3.61, 26.92], [0.74, 0.61, 27.13]], "largest_force_eV_per_A": 0.042}, "notes_on_the_results": {"warnings": ["The joined cell has rearranged, moving an atom of Ga in GdGaO₃ by 2.2 Å, and another search could end elsewhere.", "The crystals have begun to react or mix, and the values include that. These atoms have lost at least half of their shortest bonds to their own crystal, and are bonded to the other: 1 Ga of GdGaO₃ (from O to Ni), 1 O of GdGaO₃ (from Ga to La) and 1 O of GdGaO₃ (from Ga to Ni).", "Alone, the slab of LaNi₂ has rearranged, moving an atom of La by 2.8 Å. Its bare levels are that slab's, and the work is measured against it."]}, "run_times": ["structure search with the learned potential PET-MAD and D3 (100 atoms): 298 s on 16 vCPUs (AMD EPYC).", "r²SCAN+rVV10 potentials and edges of a bulk crystal in our DFT code (20 atoms): 6 s on 16 vCPUs (AMD EPYC).", "HSE06 band edges of a bulk crystal in our DFT code (20 atoms): 21 s on 60 vCPUs (AMD EPYC).", "r²SCAN+rVV10 relaxation of a slab in our DFT code, 6 runs (30 to 100 atoms): 123 to 3,904 s each on 16 vCPUs (AMD EPYC, Intel Xeon).", "r²SCAN+rVV10 single point of a slab in our DFT code, 5 runs (30 to 100 atoms): 128 to 3,078 s each on 16 vCPUs (Intel Xeon)."]}